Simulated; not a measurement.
{"material": "Pm-3m CoGa(111) on P6₃mc CdS(10-10)", "family": "metals on semiconductors and insulators", "design": {"substrate": "CdS", "film": "CoGa", "fit": 1}, "method": "One abrupt interface between two stoichiometric slabs in vacuum, at 0 K, with the film strained to the substrate. Indices are on the axes of each space group's standard setting. Each crystal was relaxed beforehand in r²SCAN+rVV10 in VASP. The learned potential PET-MAD ranked its faces and endings, and with D3 chose the arrangement, and but for magnetic metals and some other magnets set the film's thinning and inner displacements and each slab's far face, which DFT holds as they are. r²SCAN+rVV10 in our DFT code (PAW, 480 eV, dipole correction) relaxed up to 6 Å on each side of the interface, and the same atoms of each slab alone, for up to three pairs of endings. The values are those of the pair with the highest work of separation less the cost of its two cuts, which is the potential's less what the bare slabs gain in DFT. Band edges are those of the unstrained bulk crystals in HSE06, plus any spin–orbit shift from r²SCAN in VASP, lined up by the atoms' potentials in each slab's middle, and followed to the interface along any field there.", "check_against_measurements": {"summary": "The barriers were compared with published measurements on 249 pairs, whatever face was measured and with a pair's two barriers related by its measured gap, and were 0.45 eV off for electrons and 0.53 for holes (root mean square), with the largest misses on wide gaps. Their differences between two substrates under one metal beat predicting none, though for electrons only narrowly without the gaps of over 5 eV, but those between two metals on one substrate didn't: they were 0.44 eV off against 0.38, though 70% of those measured at 0.2 eV or more had the right sign. The works were compared with those of 62 pairs, mostly from liquid drops on ceramics or glass and then raised by 28% (the median by which the solid metals' calculated surface energies exceed their liquids' measured surface tensions), and were 0.76 J/m² too high on average, most of all on nitrides, SiC and diamond, and their differences were worse than predicting none (1.04 against 0.54 J/m²). The dipole is unchecked. Where two metals' barriers were calculated to differ by 0.65 eV or more, the measured difference was typically a third of that, so a ranking of metals is the calculation's, and may not hold in real contacts. The 25 electron barriers that were calculated at 0.6 eV or less, with 1.5 eV or more for holes, were 0.5 eV too low on average. About a fifth of the library was added after this comparison: most of its magnets, ordered alloys and semimetals, every crystal of over 24 atoms, and those with Pr, Nd or a noble gas. Eleven electron barriers with those metals, seven of them Cr's, were then 0.77 eV off, or 0.43 without Cr on BN, which was 2.2 eV too low. Three more were stopped unfinished.", "properties": {"electron barrier": {"bar": "missed, with an error in a change of substrate of 0.63 eV, against a bar of 0.40 and 1.31 for predicting no change", "least_change_taken_as_resolved": "0.65 eV"}, "hole barrier": {"bar": "missed, with an error in a change of substrate of 0.80 eV, against a bar of 0.40 and 1.71 for predicting no change", "least_change_taken_as_resolved": "0.8 eV"}}, "failed": {"a barrier's change between two metals on one substrate": "an error of 0.44 eV, against a bar of 0.40 and 0.38 for predicting no change", "work of separation": "an error in a change of 1.04 J/m², against a bar of 0.45 and 0.54 for predicting no change"}}, "known_limit": "Against measurements of liquid metals on crystals with a gap, this method's works of separation did worse than predicting no change. They are those of ideal, clean faces, and can be many times the measured ones, above all on diamond, SiC and nitrides.", "warnings": ["CoGa is taken to have no magnetic order, and so has no spin here, whether or not r²SCAN would give it a moment.", "Nothing tests how far the two crystals would react in time, or whether this interface could be grown. Other faces, endings or oxygen contents can give very different values."], "substrate": {"formula": "CdS", "space_group": "P6_3mc", "lattice_lengths_A": [4.149, 4.149, 6.761], "face": "(10-10)", "cells_in_the_ending": 1, "outer_planes_before_relaxing": "CdS, CdS at 1.2 Å", "on_the_relaxed_bare_face": "each element's outermost atom lies at a depth of 0.0 Å for S and 0.8 Å for Cd", "hse06_gap_eV": 2.19, "r2scan_rvv10_gap_without_spin_orbit_coupling_eV": 1.59, "spin_orbit_coupling_included": true, "bare_ionisation_energy_eV": 6.74, "bare_electron_affinity_eV": 4.55}, "film": {"formula": "CoGa", "space_group": "Pm-3m", "lattice_lengths_A": [2.836, 2.836, 2.836], "face": "(111)", "cells_in_the_ending": 1, "outer_planes_before_relaxing": "Co, Ga at 0.8 Å, Co at 1.6 Å, Ga at 2.5 Å", "on_the_relaxed_bare_face": "each element's outermost atom lies at a depth of 0.0 Å for Co and 0.5 Å for Ga", "note": "The lattice lengths are the unstrained crystal's, and the bare levels the strained film's.", "bare_work_function_eV": 4.52}, "fit": "2 cells of CoGa(111) on 1 of CdS(10-10), with [10-1] along [1-210], in 28.1 Å² and 56 atoms; the film is strained by +3.5% and −2.7% in the plane and +0.1% along its normal", "values": {"electron_barrier_eV": 0.45, "hole_barrier_eV": 1.74, "work_of_separation_J_per_m2": 1.85, "shortest_distance_across_A": 2.14, "interface_dipole_eV": -0.47}, "standard_errors": {}, "definitions": {"electron_barrier_eV": "The substrate's conduction edge less the Fermi level.", "hole_barrier_eV": "The Fermi level less the substrate's valence edge.", "work_of_separation_J_per_m2": "The energy to part the interface into two relaxed slabs, with the film still strained.", "shortest_distance_across_A": "The shortest distance between an atom of the substrate and one of the film.", "interface_dipole_eV": "How far joining raises the film's levels against the substrate's, from where a common vacuum level puts them."}, "search": ["the learned potential PET-MAD, with D3's dispersion, relaxed 32 placings of 2 pairs of endings, and has a work of separation of 1.88 J/m² for this one", "CdS ends, before relaxing and in one cell of its face, in CdS, CdS at 1.2 Å", "CoGa ends, before relaxing and in one cell of its face, in Co, Ga at 0.8 Å, Co at 1.6 Å, Ga at 2.5 Å"], "other_endings": ["in the same DFT with CoGa ending in Ga, Co at 0.8 Å, Ga at 1.6 Å, Co at 2.5 Å, which ranks 0.51 J/m² behind: electron barrier 0.66 eV, hole barrier 1.54 eV, dipole −0.25 eV and work of separation 1.34 J/m², with a bare work function of 4.96 eV for CoGa and Ga–S nearest across (its joined cell's furthest atom, of Cd, moved 0.42 Å)"], "bonding": "shortest distance across 2.14 Å (Co–S, the film's atom first); contacts within 1.17 times their covalent radii and 0.7 Å of both atoms' shortest: Co–S 7.1 per nm² at 2.14–2.54 Å, Co–Cd 14.3 per nm² at 2.67–2.88 Å, Ga–Cd 10.7 per nm² at 2.91–3.11 Å", "structure": {"cell_A": [[4.149, 0.0, 0.0], [0.0, 6.761, 0.0], [0.0, 0.0, 46.08]], "symbols": "Cd S Cd S Cd S Cd S Cd S Cd S Cd S Cd S Cd S Cd S Cd S Cd S Ga Co Ga Co Ga Co Ga Co Ga Co Ga Co Ga Co Ga Co Ga Co Ga Co Ga Co Ga Co Ga Co Ga Co Ga Co Ga Co", "substrate_atoms": 24, "positions_from_the_learned_potential_A": [[2.08, 6.3, 7.31], [2.07, 4.02, 6.56], [0.0, 3.36, 7.8], [0.0, 0.77, 7.95], [0.0, 6.71, 10.37], [0.0, 4.18, 10.27], [2.07, 3.38, 11.49], [2.07, 0.84, 11.49], [2.07, 0.0, 13.89], [2.07, 4.22, 13.89], [0.0, 3.38, 15.09], [0.0, 0.84, 15.09], [4.15, 0.0, 17.48], [4.15, 4.22, 17.48], [2.07, 3.38, 18.68], [2.07, 0.84, 18.68], [2.07, 0.0, 21.08], [2.07, 4.22, 21.08], [0.0, 3.43, 22.32], [4.15, 0.91, 22.14], [0.01, 6.71, 24.44], [4.15, 4.26, 24.82], [2.07, 3.39, 26.03], [2.09, 0.92, 25.37], [2.07, 0.85, 39.52], [4.15, 6.5, 38.66], [2.07, 5.39, 38.0], [2.07, 0.89, 37.04], [4.15, 6.54, 36.28], [2.07, 5.43, 35.45], [2.07, 0.93, 34.63], [4.15, 6.58, 33.83], [2.07, 5.45, 33.01], [2.07, 0.96, 32.22], [4.15, 6.6, 31.37], [2.07, 5.48, 30.6], [2.07, 0.99, 29.82], [4.15, 6.65, 28.96], [2.07, 5.54, 28.0], [4.15, 4.43, 27.39], [0.0, 4.23, 39.52], [2.07, 3.12, 38.66], [4.15, 2.01, 38.0], [4.15, 4.27, 37.04], [2.07, 3.16, 36.28], [4.15, 2.05, 35.45], [4.15, 4.31, 34.63], [2.07, 3.2, 33.83], [4.15, 2.07, 33.01], [4.15, 4.34, 32.2], [2.07, 3.23, 31.38], [4.15, 2.12, 30.6], [4.14, 4.38, 29.75], [2.07, 3.25, 28.96], [4.14, 2.14, 28.04], [2.06, 1.07, 27.5]], "relaxed_positions_A": [[2.08, 6.3, 7.31], [2.07, 4.02, 6.56], [0.0, 3.36, 7.8], [0.0, 0.77, 7.95], [0.0, 6.71, 10.37], [0.0, 4.18, 10.27], [2.07, 3.38, 11.49], [2.07, 0.84, 11.49], [2.07, 0.0, 13.89], [2.07, 4.22, 13.89], [0.0, 3.38, 15.09], [0.0, 0.84, 15.09], [4.15, 0.0, 17.48], [4.15, 4.22, 17.48], [2.07, 3.38, 18.68], [2.07, 0.84, 18.68], [2.07, 0.0, 21.08], [2.07, 4.22, 21.08], [-0.0, 3.44, 22.35], [4.15, 0.92, 22.11], [0.0, 6.72, 24.43], [4.15, 4.26, 24.85], [2.07, 3.37, 26.07], [2.08, 0.89, 25.36], [2.07, 0.84, 39.53], [4.15, 6.49, 38.67], [2.07, 5.38, 38.01], [2.07, 0.88, 37.05], [4.15, 6.53, 36.29], [2.07, 5.41, 35.46], [2.07, 0.92, 34.65], [4.15, 6.57, 33.85], [2.07, 5.44, 33.03], [2.07, 0.95, 32.23], [4.15, 6.59, 31.37], [2.07, 5.48, 30.59], [2.07, 0.98, 29.81], [4.15, 6.64, 28.97], [2.07, 5.56, 27.99], [4.15, 4.43, 27.38], [0.0, 4.22, 39.53], [2.07, 3.11, 38.67], [4.15, 2.0, 38.01], [4.15, 4.26, 37.05], [2.07, 3.15, 36.29], [4.15, 2.03, 35.46], [4.15, 4.3, 34.65], [2.07, 3.19, 33.85], [4.15, 2.06, 33.03], [4.15, 4.33, 32.21], [2.07, 3.22, 31.38], [4.15, 2.11, 30.6], [4.15, 4.37, 29.73], [2.07, 3.26, 28.96], [4.15, 2.13, 28.03], [2.07, 1.09, 27.49]], "largest_force_eV_per_A": 0.019}, "run_times": ["structure search with the learned potential PET-MAD and D3 (56 atoms): 115 s on 16 vCPUs (AMD EPYC).", "r²SCAN+rVV10 potentials and edges of a bulk crystal in our DFT code (4 atoms): 5 s on 16 vCPUs (Intel Xeon).", "HSE06 band edges of a bulk crystal in our DFT code (4 atoms): 23 s on 16 vCPUs (Intel Xeon).", "r²SCAN+rVV10 relaxation of a slab in our DFT code, 5 runs (24 to 56 atoms): 24 to 165 s each on 16 vCPUs (AMD EPYC, Intel Xeon).", "r²SCAN+rVV10 single point of a slab in our DFT code, 5 runs (24 to 56 atoms): 36 to 243 s each on 16 vCPUs (Intel Xeon)."]}